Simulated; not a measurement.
{"property": "cleavage with guests", "host": "Mo", "host_structure": "bcc", "plane": "(1 0 0)", "guest": "Mn on Mo sites", "coverage": "2.52 per nm², which is 1 in 4 of the plane's own cells", "series": ["The cleavage of bcc Mo on (1 0 0), with guests on Mo sites, 1 in 4 cells", "The cleavage of bcc Mo on (1 0 0), with Mn on Mo sites"], "definition": "The guests lie in an ordered sheet at the cut. The work of separation is the energy to part the crystal at a cut, per unit area, and so is the sum of the two new faces' energies. The rigid one moves the two sides apart with no atom relaxed, and the traction is its slope with the opening. The relaxed work's change for each guest is the guest's energy on the new face less that in the crystal, which is the segregation energy in Rice and Wang's theory of embrittlement. A negative one weakens the crystal. The number of guests is fixed, as in a fast fracture, and every cell is neutral. The relaxed work takes them from their lowest form in the crystal to their lowest on a face, and the rigid one parts the crystal as it has relaxed around them. The rigid values are those of one cut. The cut one layer further along, or one that leaves the guests on the other half, can be weaker. Other defects of the same atoms in the crystal, such as an interstitial guest beside a vacancy, weren't searched, and may be lower. The z axis is the plane's normal, so a slab's upper face is (1 0 0).", "method": "r²SCAN in VASP 6.6.1 (a patched build), on 40 sites that are 15.8 Å thick, in a cell of 6.30 × 6.30 Å, with about 12.5 Å of vacuum once they're apart. The learned potential PET-MAD ranked the plane's cuts, of which r²SCAN's lowest was taken, and searched the clean faces for a reconstruction in this cell. It then relaxed the guest from the faces' outermost Mo sites, and from each sort of Mo site in the crystal, in 22 relaxations. r²SCAN relaxed the lowest forms, and every value and structure here is DFT's. In the crystal the plane's lattice and the cell's lean were held, and its height relaxed on the coarser mesh, so the traction at no opening isn't quite zero. The guest started from 10.5 and 3.5 μB, which VASP spreads over all its valence electrons, so that its d shell gets under half. In the guest's relaxations, the host's own atoms were given moments only on a face whose clean form has some. Proposed forms in which a layer peels off, or a whole dense plane of a clean face slides onto other sites, were left out, since in a metastable crystal they begin another phase. The slab's middle, with 8 of its atoms, was held as in the crystal. The rest was relaxed on 18 k-points, and the energy is on 49 k-points, with Methfessel–Paxton smearing of 0.16 eV and, where its faces differ, a dipole correction. A relaxation had that only if the slab has a gap and its two vacuum levels differ by over 1 eV. The closed cell has the same points in the plane, and its cut was opened by lengthening its third vector, with fewer points along that as it opens, which can move the curve's tail by up to 3% of the work. All values are from plane waves to 600 eV and the PAW datasets Mo_sv_GW and Mn_sv_GW. Stresses were corrected for the basis's Pulay stress. Moments, parallel on each face, were tried on any d elements among the atoms that lose bonds. A magnetic state is given if it's over 4 meV lower, so where moments are just setting in, a traction can be too high by a few per cent of the peak. PBEsol, RPBE and r²SCAN+rVV10 repeated the key energies, and the traction at r²SCAN's peak, as single points on its structures, strained to their own lattices, but for r²SCAN+rVV10, which is on r²SCAN's. The other functionals had the starting moments of r²SCAN's magnetic states, and tried no others. Bader's charges are from critic2. Neighbours are listed out to 3.33 Å, or to 1.22 times the nearest one's distance if that is more, and gaps are those on the k-mesh. There is no spin–orbit coupling, zero-point motion or temperature.", "known_errors": "On the cases calculated so far, the main method missed its check against published measurements, most of them taken from abstracts or at second hand: against solutes' measured enthalpies of segregation to elements' surfaces, the sign was right in 63 of 69. The size was off by 85% (0.33 eV) at the median of 30, and typically 1.7 times the measured one, and the order was right in 87% of the pairs whose measurements differ by over 30%. In a few tests, a finer k-mesh, a thicker slab or single points in a second code, our DFT code, moved a guest's change in the relaxed work by about 0.01 eV, or under 1% of its cell's work. A harder search of 9 random cases moved none by over 0.01 eV. Those forms are included, but a face, or a guest on a site, may have a lower one too. The changes in the rigid work and the traction depend far more on the guest's form, and on how it lies to the cut: with N in AlN, two equally low forms give the first as 0.0 and −1.0 eV. ", "doubts": ["Some of these results are doubtful; see the notes after them."], "change_in_the_relaxed_work_eV_per_guest": {"r2SCAN": -1.29, "PBEsol": -0.89, "RPBE": -1.01, "r2SCAN+rVV10": -1.33}, "agreement_on_that_change": "The methods agree on the sign. They span 0.44 eV, or 39% of their mean size.", "change_in_the_relaxed_work_percent": {"r2SCAN": -7.7, "PBEsol": -5.1, "RPBE": -6.8, "r2SCAN+rVV10": -7.2}, "change_in_the_rigid_work_eV_per_guest": {"r2SCAN": -1.68, "PBEsol": -1.08, "RPBE": -1.25}, "change_in_the_peak_traction_percent": {"r2SCAN": -6.3, "PBEsol": -3.6, "RPBE": -5.2, "r2SCAN+rVV10": -6.1}, "agreement_on_the_traction's_change": "The methods agree on the sign. They span 2.7 percentage points, or 51% of their mean size.", "relaxed_work_of_separation_J_per_m2": {"with_guests": {"r2SCAN": 6.28, "PBEsol": 6.72, "RPBE": 5.55, "r2SCAN+rVV10": 6.95}, "clean": {"r2SCAN": 6.81, "PBEsol": 7.08, "RPBE": 5.96, "r2SCAN+rVV10": 7.48}}, "peak_traction_GPa": {"with_guests": {"r2SCAN": 40.2, "PBEsol": 40.7, "RPBE": 35.2, "r2SCAN+rVV10": 41.9}, "clean": {"r2SCAN": 42.9, "PBEsol": 42.2, "RPBE": 37.1, "r2SCAN+rVV10": 44.6}}, "cut": {"bonds_broken_in_the_cell": "16 Mo–Mo of 2.73 Å, 8 Mo–Mo of 3.15 Å", "outermost_atoms": "4 Mo on both faces", "gap_between_its_atomic_planes_ang": 1.58}, "perfect_crystal_r2SCAN": {"space_group": "Im-3m (229)", "conventional_cell_to_which_the_indices_refer": {"a_ang": 3.151}, "atoms": [{"element": "Mo", "neighbours_ang": "8 Mo at 2.729, 6 Mo at 3.151", "bader_charge_e": 0.0}]}, "guest_in_the_crystal_r2SCAN": {"distance_from_the_cut's_middle_ang": 0.79, "neighbours_ang": "8 Mo at 2.741, 2 Mo at 3.108, 4 Mo at 3.151", "bader_charge_e": 0.2, "moment_muB": 3.31, "expansion_along_the_normal_ang": -0.02, "starts_on_the_coarser_mesh": [{"start": "one of the search's, from 10.5 μB on the guest", "ended": "as the one given"}, {"start": "one of the search's, from 3.5 μB on the guest", "energy_eV": 0.0}], "structure": {"cell_ang": [[6.303, 0.0, 0.0], [0.0, 6.303, 0.0], [0.0, 0.0, 15.736]], "atoms_ang": ["Mo 1.567 -1.567 0.791", "Mo 3.151 -3.151 2.321", "Mo 4.726 -4.726 3.930", "Mo 6.303 -6.303 5.503", "Mo 7.879 -7.879 7.081", "Mo 9.454 -9.454 8.664", "Mo 11.029 -11.029 10.233", "Mo 12.606 -12.606 11.802", "Mo 14.172 -14.172 13.371", "Mo 1.567 1.567 0.791", "Mo 3.151 0.000 2.356", "Mo 4.726 -1.576 3.930", "Mo 6.303 -3.151 5.507", "Mo 7.879 -4.726 7.081", "Mo 9.454 -6.303 8.655", "Mo 11.029 -7.879 10.233", "Mo 12.606 -9.454 11.807", "Mo 14.172 -11.039 13.371", "Mo 15.757 -12.606 14.949", "Mo 4.736 -1.567 0.791", "Mo 6.303 -3.151 2.356", "Mo 7.879 -4.726 3.930", "Mo 9.454 -6.303 5.507", "Mo 11.029 -7.879 7.081", "Mo 12.606 -9.454 8.655", "Mo 14.182 -11.029 10.233", "Mo 15.757 -12.606 11.807", "Mo 17.342 -14.172 13.371", "Mo 18.908 -15.757 14.949", "Mo 4.736 1.567 0.791", "Mo 6.303 0.000 2.360", "Mo 7.879 -1.576 3.930", "Mo 9.454 -3.151 5.498", "Mo 11.029 -4.726 7.081", "Mo 12.606 -6.303 8.659", "Mo 14.182 -7.879 10.233", "Mo 15.757 -9.454 11.842", "Mo 17.342 -11.039 13.371", "Mo 18.908 -12.606 14.949", "Mn 15.757 -15.757 14.949"]}}, "guest_on_a_face_r2SCAN": {"face": "upper", "height_over_the_host's_outermost_atom_ang": 0.26, "neighbours_ang": "4 Mo at 2.767, 2 Mo at 3.154, 2 Mo at 3.174, 1 Mo at 3.195", "bader_charge_e": 0.24, "moment_muB": 3.98, "work_function_eV": {"upper_face": 3.71, "lower_face": 3.98}, "moment_muB_per_cell": 3.75, "starts_on_the_coarser_mesh": [{"start": "one of the search's, from 10.5 μB on the guest", "ended": "as the one given"}, {"start": "one of the search's, from 3.5 μB on the guest", "energy_eV": 0.0}], "structure": {"cell_ang": [[6.303, 0.0, 0.0], [0.0, 6.303, 0.0], [0.0, 0.0, 26.7]], "atoms_ang": ["Mo 1.743 -1.405 6.366", "Mo 3.139 -3.163 7.797", "Mo 4.730 -4.725 9.408", "Mo 6.300 -6.306 10.970", "Mo 7.878 -7.878 12.553", "Mo 9.454 -9.454 14.128", "Mo 11.029 -11.030 15.719", "Mo 12.605 -12.606 17.249", "Mo 14.169 -14.166 18.892", "Mo 1.405 1.405 6.365", "Mo 3.161 0.009 7.797", "Mo 4.724 -1.578 9.408", "Mo 6.302 -3.152 10.963", "Mo 7.878 -4.727 12.553", "Mo 9.454 -6.303 14.128", "Mo 11.029 -7.879 15.719", "Mo 12.607 -9.453 17.248", "Mo 14.167 -11.044 18.895", "Mo 15.761 -12.593 20.229", "Mo 4.555 -1.748 6.369", "Mo 6.312 -3.142 7.797", "Mo 7.875 -4.730 9.407", "Mo 9.453 -6.303 10.963", "Mo 11.030 -7.878 12.553", "Mo 12.605 -9.454 14.128", "Mo 14.185 -11.026 15.721", "Mo 15.758 -12.604 17.248", "Mo 17.345 -14.168 18.893", "Mo 18.921 -15.753 20.229", "Mo 4.898 1.744 6.366", "Mo 6.294 -0.008 7.800", "Mo 7.880 -1.573 9.408", "Mo 9.452 -3.153 10.958", "Mo 11.030 -4.727 12.553", "Mo 12.605 -6.303 14.128", "Mo 14.181 -7.880 15.719", "Mo 15.757 -9.454 17.313", "Mo 17.347 -11.042 18.892", "Mo 18.896 -12.618 20.249", "Mn 15.759 -15.754 20.507"]}}, "clean_slab_r2SCAN": {"work_function_eV": 3.97, "largest_move_from_the_crystal's_sites_ang": 0.27, "gain_over_the_plane's_own_cell_by_reconstructing_J_per_m2": 0.15}, "rigid_opening_with_guests_r2SCAN": {"columns": ["opening_ang", "energy_J_per_m2", "traction_GPa", "largest_moment_muB"], "rows": ["0 | 0.0 | 0.2 | 3.31", "0.25 | 0.407 | 28.3 | 3.52", "0.45 | 1.085 | 38.0 | 3.63", "0.65 | 1.877 | 40.2 | 3.71", "0.9 | 2.853 | 37.2 | 3.77", "1.4 | 4.423 | 25.6 | 3.87", "2.2 | 5.884 | 11.9 | 3.93", "apart | 6.894 | – | 3.96"]}, "rigid_opening_clean_r2SCAN": {"columns": ["opening_ang", "energy_J_per_m2", "traction_GPa", "largest_moment_muB"], "rows": ["0 | 0.0 | -0.46 | –", "0.25 | 0.418 | 31.0 | –", "0.45 | 1.153 | 40.9 | –", "0.65 | 2.0 | 42.9 | –", "0.9 | 3.052 | 40.6 | –", "1.4 | 4.792 | 29.3 | –", "2.2 | 6.391 | 12.4 | 0.62", "apart | 7.573 | – | 0.74"]}, "notes_on_the_results": {"doubts": ["From either of two starts, a single point for PBEsol's value kept under half the moments of the state that it repeats, so it may be another magnetic state's.", "From either of two starts, a single point for RPBE's value kept under half the moments of the state that it repeats, so it may be another magnetic state's.", "r²SCAN gave the host's atoms at the faces moments of up to 1.17 μB, though the crystal isn't a magnet. It tends to overstate metals' magnetism."]}, "run_times": ["r²SCAN relaxation of the crystal, in VASP (1 atoms): 178 s on 16 vCPUs (AMD EPYC).", "a search of cuts and their faces on the learned potential PET-MAD (10 atoms): 68 s on 16 vCPUs (Intel Xeon).", "r²SCAN relaxation of a slab, in VASP (10 atoms): 504 s on 16 vCPUs (AMD EPYC).", "r²SCAN trial of moments, in VASP (10 atoms): 2,384 s on 16 vCPUs (AMD EPYC).", "r²SCAN relaxation of a slab, from a shake, in VASP (10 atoms): 1,091 s on 16 vCPUs (AMD EPYC).", "a search of faces in a wider cell on the learned potential PET-MAD (40 atoms): 252 s on 16 vCPUs (Intel Xeon).", "r²SCAN relaxation of a slab, in VASP, 4 runs (40 atoms): 1,081 to 13,433 s each on 32 vCPUs (AMD EPYC).", "r²SCAN trial of moments, in VASP (40 atoms): 6,161 s on 32 vCPUs (AMD EPYC).", "r²SCAN relaxation of a slab, from a shake, in VASP (40 atoms): 6,433 s on 32 vCPUs (AMD EPYC).", "a search of a guest's sites on the learned potential PET-MAD (40 atoms): 105 s on 16 vCPUs (AMD EPYC).", "r²SCAN single point of the closed cell, in VASP, 3 runs (40 atoms): 1,000 to 3,637 s each on 32 vCPUs (AMD EPYC).", "r²SCAN single point of a slab, in VASP, 4 runs (40 atoms): 3,921 to 15,656 s each on 32 vCPUs (AMD EPYC, Intel Xeon).", "r²SCAN single point of a partly opened cut, in VASP, 12 runs (40 atoms): 1,356 to 12,892 s each on 32 vCPUs (AMD EPYC, Intel Xeon).", "PBEsol relaxation of the crystal, in VASP (1 atoms): 78 s on 16 vCPUs (AMD EPYC).", "PBEsol single point of the closed cell, in VASP, 3 runs (40 atoms): 855 to 3,319 s each on 32 vCPUs (AMD EPYC, Intel Xeon).", "PBEsol single point of a slab, in VASP, 6 runs (40 atoms): 1,994 to 9,782 s each on 32 vCPUs (AMD EPYC, Intel Xeon).", "PBEsol single point of a partly opened cut, in VASP, 2 runs (40 atoms): 907 to 3,551 s each on 32 vCPUs (AMD EPYC, Intel Xeon).", "RPBE relaxation of the crystal, in VASP (1 atoms): 36 s on 16 vCPUs (AMD EPYC).", "RPBE single point of the closed cell, in VASP, 2 runs (40 atoms): 942 to 3,063 s each on 32 vCPUs (Intel Xeon).", "RPBE single point of a slab, in VASP, 6 runs (40 atoms): 1,734 to 9,477 s each on 32 vCPUs (AMD EPYC, Intel Xeon).", "RPBE single point of a partly opened cut, in VASP, 2 runs (40 atoms): 847 to 2,717 s each on 32 vCPUs (AMD EPYC).", "r²SCAN+rVV10 single point of the closed cell, in VASP, 2 runs (40 atoms): 1,224 to 7,829 s each on 32 vCPUs (AMD EPYC, Intel Xeon).", "r²SCAN+rVV10 single point of a slab, in VASP, 5 runs (40 atoms): 1,966 to 25,636 s each on 32 vCPUs (AMD EPYC, Intel Xeon).", "r²SCAN+rVV10 single point of a partly opened cut, in VASP, 2 runs (40 atoms): 1,623 to 8,169 s each on 32 vCPUs (AMD EPYC).", "r²SCAN relaxation of the crystal with its guest, in VASP, 3 runs (40 atoms): 5,114 to 6,998 s each on 32 vCPUs (AMD EPYC)."]}